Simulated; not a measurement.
{"subject": "a clean grain boundary", "material": "TiN (rock salt)", "boundary": "Σ3 (11-1)/(-1-15)[1-10] asymmetric tilt boundary", "method": "Plane-wave PAW DFT in our DFT code, at 0 K, without vibrations or spin–orbit coupling. The cell is a periodic bicrystal of 132 atoms, with two equivalent boundaries about 14 Å apart. r²SCAN relaxed its atoms (to 0.01 eV/Å, from a shaken start in place of the program's test for saddles) and its third vector, with the other two held at r²SCAN's bulk lattice. The boundary's energy is the bicrystal's excess over the perfect crystal, on the same k-points in the plane. The work of separation is the energy to part one boundary into two faces in the same repeat, so it has no plastic work and no larger reconstruction. The faces are as the cut leaves them, and may keep part of the boundary. r²SCAN relaxed the faces on a coarser mesh, and their energy is on the bicrystal's. The values in PBEsol and RPBE are single points on r²SCAN's structures, scaled evenly to each method's own bulk volume. The bicrystal's mesh has 72 k-points, a Gaussian smearing of 0.15 eV is extrapolated to none, and the smooth cutoff's middle is 510 eV in r²SCAN, 480 eV in PBEsol and 480 eV in RPBE. The search for lower electronic states was on for these energies.", "search": "Potentials only proposed the structures. 1,101 trials, many with annealing, varied the grains' slide and the boundary's number of atoms, in repeats of up to 2 coincidence cells, at the crystal's own composition. Most ran on the learned potential NEP89, and the learned potential PET-MAD ranked the best. The first two searches, which were independent, ended on the same energy. r²SCAN relaxed 5 candidates, and this is the lowest that ended soundly, or the simplest within 0.003 J/m² plus 0.7% of it. The cut is the weakest that the potential found among 79 flat and wavy ones.", "lab_check": "Our energies of conducting compounds' boundaries have no lab check, as we found no usable measurement.", "our_tests": "These are of samples from all our crystals. Of 62 boundaries searched again, about three times as long and from other seeds, 4 fell by 3 to 5% in energy and no other by over 1%. In 30, grains 1.7 times as thick changed the energy by 1.3% on average (at most 6.5%), and the excess volume by 0.03 Å (10% of its mean). Relaxing 13 again, with no symmetry and the program's own tolerances and test for saddles, left 12 within 0.5%, while one grain of the other transformed. On six, VASP's r²SCAN was within 3% of our DFT code's in the work of separation, and in the energy within 4%, or 0.003 J/m² for a twin of 0.02.", "doubts": ["Its work of separation is an upper bound, as a larger repeat or a further search may find a weaker cut.", "Some of these results are doubtful; see the notes after them."], "geometry": {"disorientation_deg": 60.0, "lower_grain's_directions": {"x": "[1-10]", "y": "[-1-1-2]"}, "r²SCAN_lattice_constants_A": [4.232, 4.232, 4.232], "in_series": ["the misorientation of the (111) twin, on other planes through [1-10], at 70.5° (the plane's inclination to (111))"]}, "boundary_energy_J_m2": {"r²SCAN": 2.471, "PBEsol": 2.675, "RPBE": 2.092}, "work_of_separation_J_m2": {"r²SCAN": 2.69, "PBEsol": 2.72, "RPBE": 1.93}, "agreement": "The methods agree on the sign of the boundary's energy, and span 24% of r²SCAN's value. The methods agree on the sign of the work of separation, and span 29% of r²SCAN's value.", "r²SCAN_plain_faces": {"about": "r²SCAN relaxed the perfect crystal's slab, 14 Å thick or more and in its smallest repeat, at the flat cut on this plane that the potential found weakest. Where the grains' planes differ, it's the mean of their two slabs. They weren't rebuilt, and here lie well above the faces that the boundary's own cut leaves. The work to those faces is the work of that cleaving less the boundary's energy.", "work_of_cleaving_the_perfect_crystal_J_m2": 5.78, "work_of_separation_to_those_faces_J_m2": 3.31}, "r²SCAN_form": {"about": "A bond joins unlike atoms within 2.64 Å, so any between like atoms go uncounted. An atom is disturbed if its nearest shells, of twelve or more atoms, lie, as a root mean square, over a tenth of the shortest bond from their places in either grain. A hole's radius is the distance from its middle to the nearest nucleus. Counts are for one boundary.", "excess_volume_A3_per_A2": 0.64, "repeat_in_coincidence_cells": 2, "repeat's_area_A2": 46.5, "the_boundary's_plane_is": "no mirror or glide plane", "disturbed_atoms_per_nm2": 60.2, "net_bonds_missing_per_nm2": 25.8, "bonds_cut_in_separation_per_nm2": 17.2, "shortest_distances_A": {"bicrystal": {"N–N": 2.85, "N–Ti": 1.96, "Ti–Ti": 2.85}, "bulk": {"N–N": 2.99, "N–Ti": 2.12, "Ti–Ti": 2.99}}, "roomiest_hole's_radius_A": {"bicrystal": 1.98, "bulk": 1.83}}, "r²SCAN_sites": {"about": "The 12 most disturbed of the boundary's unlike sites, and then the bulk's.", "columns": ["element", "height_over_the_boundary_A", "in_each_repeat", "bonds", "shortest_bond_A", "mean_bond_A", "voronoi_volume_A3", "bader_charge_e"], "rows": [["N", 0.52, 1, 4, 1.96, 2.0, 11.3, -1.61], ["N", 0.53, 1, 4, 1.96, 2.0, 11.3, -1.61], ["Ti", 0.89, 1, 5, 2.02, 2.08, 10.8, 1.89], ["Ti", -0.53, 1, 5, 2.02, 2.09, 10.8, 1.86], ["Ti", -0.66, 1, 4, 1.96, 2.05, 12.3, 1.52], ["Ti", -0.66, 1, 4, 1.96, 2.06, 12.3, 1.51], ["Ti", -0.69, 1, 4, 2.02, 2.05, 12.1, 1.45], ["Ti", -0.69, 1, 4, 2.03, 2.05, 12.0, 1.44], ["N", 1.25, 1, 5, 2.04, 2.1, 10.9, -1.78], ["N", 1.25, 1, 5, 2.04, 2.1, 10.9, -1.78], ["Ti", 1.76, 1, 5, 2.04, 2.1, 10.8, 1.57], ["Ti", 1.78, 1, 5, 2.05, 2.08, 10.6, 1.58], ["Ti", "bulk", null, 6, 2.12, 2.12, 9.5, 1.83], ["N", "bulk", null, 6, 2.12, 2.12, 9.5, -1.83]]}, "r²SCAN_other_forms": [{"repeat_in_coincidence_cells": 1, "boundary_energy_J_m2": 2.506, "excess_volume_A3_per_A2": 0.7}, {"repeat_in_coincidence_cells": 1, "boundary_energy_J_m2": 2.509, "excess_volume_A3_per_A2": 0.38}], "r²SCAN_structure": {"about": "The relaxed bicrystal, in Cartesian Å. One boundary lies at z = 14.08, and the other at about 1.", "cell": [[5.985, 0.0, 0.0], [-1.496, 7.775, 0.0], [0.005, 1.977, 28.167]], "atoms": ["N 5.23 3.95 0.17", "N 2.25 3.94 0.17", "Ti 0.74 3.10 1.22", "Ti 2.29 5.51 1.35", "Ti -0.79 5.52 1.35", "Ti 5.24 0.43 1.38", "Ti 2.24 0.43 1.38", "N 0.75 4.73 2.46", "N 2.21 2.11 2.51", "N 5.27 2.12 2.51", "N 2.24 7.36 2.54", "N -0.75 7.35 2.54", "N 3.74 4.82 2.57", "Ti 2.26 3.84 3.66", "Ti 5.22 3.84 3.66", "Ti 3.74 1.35 3.67", "Ti 0.75 6.47 3.69", "Ti 3.73 6.53 3.72", "Ti 0.75 1.26 3.75", "N 0.75 3.02 4.94", "N 3.74 3.02 4.94", "N -0.75 5.61 4.95", "N 2.24 5.61 4.95", "N 2.25 0.43 4.95", "N 5.23 0.44 4.96", "Ti 3.74 4.75 6.18", "Ti 5.24 2.15 6.18", "Ti 2.24 7.36 6.18", "Ti 0.75 4.74 6.19", "Ti 2.24 2.17 6.19", "Ti -0.75 7.33 6.20", "N 0.75 1.30 7.39", "N 3.74 1.30 7.39", "N 2.24 3.89 7.39", "N 5.24 3.89 7.39", "N 0.75 6.47 7.39", "N 3.74 6.47 7.39", "Ti 3.74 8.22 8.58", "Ti 2.25 5.60 8.59", "Ti 3.74 3.03 8.59", "Ti 0.75 8.19 8.60", "Ti 0.75 3.03 8.60", "Ti -0.75 5.63 8.60", "N -0.74 7.33 9.82", "N 2.24 7.35 9.83", "N 2.25 2.17 9.83", "N 5.23 2.16 9.83", "N 0.75 4.76 9.83", "N 3.74 4.75 9.84", "Ti 3.74 6.52 11.03", "Ti 0.75 1.25 11.06", "Ti 3.74 1.31 11.09", "Ti 0.75 6.43 11.11", "Ti 5.25 3.93 11.11", "Ti 2.23 3.93 11.12", "N 0.75 2.96 12.21", "N 3.74 8.20 12.24", "N 0.75 8.19 12.24", "N -0.78 5.66 12.27", "N 2.28 5.66 12.27", "N 3.74 3.05 12.31", "Ti 2.24 7.34 13.40", "Ti -0.75 7.34 13.40", "Ti 5.28 2.26 13.42", "Ti 2.20 2.27 13.42", "Ti 3.75 4.67 13.56", "N 5.25 3.83 14.61", "N 2.24 3.83 14.61", "Ti 0.75 5.14 14.98", "N 2.22 6.72 15.33", "N -0.72 6.71 15.34", "Ti 3.74 8.07 15.85", "Ti 0.75 8.16 15.86", "N 3.75 1.75 16.22", "N 0.75 1.75 16.25", "Ti 5.21 3.16 16.50", "Ti 2.28 3.18 16.50", "N 0.75 4.63 16.93", "N 3.74 4.59 17.07", "Ti 2.28 6.04 17.28", "Ti -0.78 6.04 17.28", "N 0.75 7.48 17.79", "N 3.74 7.48 17.80", "Ti 2.25 8.94 18.24", "Ti -0.75 8.93 18.24", "N 5.24 2.60 18.62", "N 2.25 2.60 18.63", "Ti 0.75 4.03 18.99", "Ti 3.74 4.02 19.06", "N 2.24 5.46 19.41", "N -0.74 5.46 19.41", "Ti 3.74 6.88 19.82", "Ti 0.75 6.88 19.84", "N -0.75 8.33 20.26", "N 2.25 8.33 20.26", "Ti 2.25 2.01 20.67", "Ti 5.24 1.99 20.67", "N 0.75 3.44 21.06", "N 3.74 3.44 21.08", "Ti 2.25 4.88 21.47", "Ti 5.24 4.88 21.47", "N 0.75 6.32 21.86", "N 3.74 6.31 21.88", "Ti -0.75 7.76 22.28", "Ti 2.25 7.74 22.28", "N 0.75 9.19 22.68", "N 3.74 9.19 22.69", "Ti 3.74 2.87 23.10", "Ti 0.75 2.87 23.13", "N 5.24 4.29 23.53", "N 2.25 4.29 23.53", "Ti 0.75 5.73 23.88", "Ti 3.74 5.72 23.95", "N 2.25 7.16 24.32", "N -0.75 7.15 24.32", "Ti 3.75 8.59 24.70", "Ti 0.75 8.59 24.70", "N 0.75 2.27 25.15", "N 3.74 2.27 25.15", "Ti 5.27 3.71 25.66", "Ti 2.22 3.71 25.67", "N 0.75 5.17 25.88", "N 3.74 5.13 26.02", "Ti -0.71 6.59 26.44", "Ti 2.21 6.57 26.44", "N 3.75 8.00 26.69", "N 0.75 8.00 26.73", "Ti 2.25 9.37 27.08", "Ti -0.75 9.46 27.10", "N 5.21 3.04 27.61", "N 2.28 3.04 27.61", "Ti 3.75 4.61 27.97"]}, "notes_on_the_results": {"doubts": ["Few or none of the search's random starts led straight to this form, so a lower one may well exist."]}, "run_times": ["search for the boundary's low forms, on the learned potential NEP89 (in LAMMPS) and the learned potential PET-MAD, 2 runs: 456 to 907 s each on 16 vCPUs (AMD EPYC).", "r²SCAN relaxation of the bulk, in our DFT code (2 atoms): 16 s on 16 vCPUs (AMD EPYC).", "r²SCAN relaxation of one form of the boundary, with single points of it and of the perfect crystal, in our DFT code, 4 runs (62 to 66 atoms): 232 to 882 s each on 16 vCPUs (AMD EPYC, Intel Xeon).", "r²SCAN relaxation of one form of the boundary, with single points of it and of the perfect crystal, in our DFT code (132 atoms): 230 s on 32 vCPUs (AMD EPYC).", "r²SCAN single points of the bicrystal and the perfect crystal, in our DFT code (132 atoms): 1,335 s on 32 vCPUs (Intel Xeon).", "search for the weakest cut, on the learned potential PET-MAD (132 atoms): 172 s on 16 vCPUs (AMD EPYC).", "r²SCAN relaxation and single point of the cleaved cell, in our DFT code (132 atoms): 3,285 s on 32 vCPUs (AMD EPYC 9755).", "PBEsol relaxation of the bulk, in our DFT code (2 atoms): 14 s on 16 vCPUs (AMD EPYC).", "PBEsol single points of the bicrystal and the perfect crystal, in our DFT code (132 atoms): 834 s on 32 vCPUs (AMD EPYC 9755).", "PBEsol single point of the cleaved cell, in our DFT code (132 atoms): 744 s on 32 vCPUs (Intel Xeon).", "RPBE relaxation of the bulk, in our DFT code (2 atoms): 17 s on 16 vCPUs (AMD EPYC).", "RPBE single points of the bicrystal and the perfect crystal, in our DFT code (132 atoms): 653 s on 32 vCPUs (Intel Xeon).", "RPBE single point of the cleaved cell, in our DFT code (132 atoms): 1,262 s on 32 vCPUs (Intel Xeon).", "r²SCAN single points of the bicrystal and the perfect crystal, in our DFT code, 2 runs (62 to 64 atoms): 3,214 to 3,490 s each on 16 vCPUs (AMD EPYC 9755).", "search for the perfect crystal's weakest flat cut, on the learned potential PET-MAD (12 atoms): 30 s on 8 vCPUs (AMD EPYC).", "r²SCAN relaxation and single point of the cleaved cell, in our DFT code (12 atoms): 281 s on 8 vCPUs (AMD EPYC 9755).", "r²SCAN relaxation and single point of the cleaved cell, in our DFT code (36 atoms): 1,367 s on 16 vCPUs (Intel Xeon)."]}